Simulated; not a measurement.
{"property": "nucleation of a metal on a surface: a small cluster, flat against heaped", "metal": "Re", "atoms": 6, "substrate": "monolayer WSe₂", "series": ["Re clusters on monolayer WSe₂, by the number of atoms", "Clusters of 6 atoms on monolayer WSe₂, by the metal", "Clusters of 6 Re atoms, by the substrate"], "slab": "It's one free-standing layer. Its cell has 48 atoms.", "method": "Plane-wave PAW DFT, with a dipole correction, a 2×2 k-mesh and 0.03 eV of Gaussian smearing, from which the energies are extrapolated to none. r²SCAN+rVV10 (cutoff 450 eV) chose the structures. PBEsol (420 eV) and rev-vdW-DF2 (420 eV) relaxed those again wherever they give a value, with no wider search. Each of these has its own lattice constant. HSE06+D3(BJ) (420 eV) gives single points on r²SCAN+rVV10's structures. In the DFT code each final energy had a search for lower electronic states with collinear spins, which doesn't try every magnetic order. There is no spin–orbit, zero-point or thermal term, and no vibrations were calculated. The free atom is in each method's lowest state, which needn't be the real atom's.", "search": "The learned potentials PET-MAD-S v1.6.0 and PET-OMat-S v1.0.0 (with D3) and a third one relaxed 490 random, grown and altered starts, and any that split or came within 4.3 Å of its periodic image was dropped. r²SCAN+rVV10 at 450 eV on a 1×1 k-mesh shifted off Γ began to relax 23 of their low structures, and went on with 4, of which 3 had the full settings. A potential also chose some of the relaxations' steps, but every structure here ends on DFT's own forces (at most 0.06 eV/Å, or 0.08 in the other relaxed methods).", "definitions": "A cluster is heaped if an atom sits on top of others, or stands over 1.2 Å above one and clearly further from the slab, so an upright one counts. Any other is called flat, and can be tilted, puckered or even three-dimensional. Either may be a saddle. One under which a bond of the slab has parted counts apart, as reacted. Reactions, alloying and defects weren't searched for. But for their difference, the energies are of the lower of flat and heaped, and a positive binding is a gain.", "known_errors": "This method missed our own marks against measurements. In r²SCAN+rVV10, dimers' binding on metals had a median error of 47% (0.09 eV; always guessing the measured median gives 34%), too strong in 6 of 14, with the right sign in 10 of 11 changes over 0.1 eV. Lone atoms' binding, nearly all on metals, had a median error of 26% (0.53 eV; always guessing the measured median gives 15%), too strong in 21 of 26, with the right sign in 48 of 62 changes over 0.1 eV. Whether the flat cluster of six is the lower gave the observed wetting in 50 of 59 pairs, and wrongly said 'wets' in 9 and 'does not wet' in 0, while guessing that metals alone are wetted gets 50. No nitride, silica or passivated face was among these. A search of twice the effort from another seed, on 25 random pairs of this sort, ended over 0.1 eV lower for 8 of 129 structures and as much higher for 1 (by at most 1.2 eV, or 11% of that one's binding against free atoms). It found 6 forms that the first hadn't, and missed 3. With a denser mesh (and a metal one layer thicker) or a wider sheet, the binding per atom of 12 clusters of four against free atoms moved by at most 0.09 eV (2%). Heaped less flat moved by at most 0.11 eV (10% of its mean size), but for one case whose new search missed the lowest heap, by 2.0 eV.", "doubts": ["Some of these results are doubtful; see the notes after them."], "energies_eV": {"heaped less flat, for the whole cluster (positive if flat is lower)": {"r²SCAN+rVV10": -3.25, "PBEsol": -3.41, "rev-vdW-DF2": -2.92, "HSE06+D3(BJ)": -2.66}, "binding per atom, against lone adatoms": {"r²SCAN+rVV10": 3.73, "PBEsol": 3.91, "rev-vdW-DF2": 3.88, "HSE06+D3(BJ)": 3.34}, "binding of the last atom, against a lone adatom": {"r²SCAN+rVV10": 5.65, "PBEsol": 5.71, "rev-vdW-DF2": 5.39}, "energy per atom over the bulk metal": {"r²SCAN+rVV10": 3.44, "PBEsol": 3.36, "rev-vdW-DF2": 3.27}, "binding per atom, against free atoms": {"r²SCAN+rVV10": 4.52, "PBEsol": 5.42, "rev-vdW-DF2": 4.82, "HSE06+D3(BJ)": 4.12}, "binding against two clusters, of 4 and 2 atoms": {"r²SCAN+rVV10": 6.95, "PBEsol": 6.92, "rev-vdW-DF2": 6.46, "HSE06+D3(BJ)": 6.31}, "binding against two clusters, of 3 and 3 atoms": {"r²SCAN+rVV10": 7.46, "PBEsol": 7.48, "rev-vdW-DF2": 6.81}}, "agreement_on_the_sign": {"heaped less flat, for the whole cluster (positive if flat is lower)": "all 4 methods agree", "binding per atom, against lone adatoms": "all 4 methods agree"}, "structures_in_r²SCAN+rVV10": {"surface_cell_ang": [[13.2, 0.0], [6.6, 11.43]], "flat": {"shape": "planar", "raised_atoms": 0, "distances_between_neighbours_ang": [2.26, 2.26, 2.33, 2.34, 2.35, 2.44, 2.45, 2.85, 2.85], "each_atom's_nearest_in_the_slab_ang": ["Se 2.48", "Se 2.44", "Se 2.46", "Se 2.55", "Se 2.46", "Se 2.56"], "heights_over_the_clean_slab's_highest_atom_but_H_ang": [2.32, 2.35, 2.27, 2.35, 2.38, 2.38], "largest_move_of_a_slab_atom_but_H_ang": 0.19, "bader_charge_e": 0.78, "atoms'_Hirshfeld_moments_muB": [0.1, 0.6, -0.1, 0.4, 0.9, 0.5], "moment_of_the_cell_muB": 2.0, "highest_filled_and_lowest_empty_level_on_the_mesh_from_the_vacuum_eV": [-4.48, -4.22], "binding_within_the_cluster_lifted_off_and_frozen_eV": 19.96, "binding_of_that_frozen_cluster_to_the_slab_eV": 3.94, "distance_to_its_periodic_image_ang": 8.1, "atoms_from_its_middle_ang": ["Re -0.80 -1.40 -0.02", "Re -2.48 0.38 0.01", "Re 0.36 0.62 -0.07", "Re -1.28 2.30 0.01", "Re 1.58 -1.95 0.04", "Re 2.63 0.05 0.04"], "nearest_slab_atoms_ang": ["Se -3.06 0.52 -2.36", "Se 0.29 0.57 -2.53", "Se 1.95 -2.36 -2.36", "Se -1.34 -2.29 -2.28", "Se -1.35 3.38 -2.30", "Se 3.55 0.52 -2.31"]}, "heaped": {"shape": "three-dimensional", "raised_atoms": 3, "distances_between_neighbours_ang": [2.42, 2.42, 2.42, 2.42, 2.42, 2.42, 2.45, 2.45, 2.45, 2.61, 2.61, 2.61], "each_atom's_nearest_in_the_slab_ang": ["Se 2.49, Se 2.68, Se 2.68", "Se 4.15", "Se 2.49, Se 2.68, Se 2.68", "Se 4.16", "Se 2.49, Se 2.68, Se 2.68", "Se 4.15"], "heights_over_the_clean_slab's_highest_atom_but_H_ang": [1.64, 3.57, 1.64, 3.57, 1.64, 3.57], "largest_move_of_a_slab_atom_but_H_ang": 0.35, "bader_charge_e": 0.84, "atoms'_Hirshfeld_moments_muB": [-0.4, 0.9, -0.4, 0.9, -0.4, 0.9], "moment_of_the_cell_muB": 0.0, "highest_filled_and_lowest_empty_level_on_the_mesh_from_the_vacuum_eV": [-4.03, -3.84], "binding_within_the_cluster_lifted_off_and_frozen_eV": 23.26, "binding_of_that_frozen_cluster_to_the_slab_eV": 3.89, "distance_to_its_periodic_image_ang": 10.6, "atoms_from_its_middle_ang": ["Re 0.00 1.51 -0.97", "Re 1.22 0.71 0.96", "Re 1.30 -0.75 -0.96", "Re 0.00 -1.41 0.97", "Re -1.30 -0.75 -0.96", "Re -1.22 0.71 0.96"], "nearest_slab_atoms_ang": ["Se 0.00 0.00 -2.95", "Se 1.67 2.90 -2.53", "Se -1.67 2.90 -2.53", "Se 3.35 -0.01 -2.53", "Se -3.35 -0.01 -2.53", "Se 1.68 -2.90 -2.53", "Se -1.68 -2.90 -2.53", "W 0.00 2.05 -4.30", "W 1.77 -1.03 -4.31", "W -1.78 -1.03 -4.31"]}}, "states_in_HSE06+D3(BJ)": {"flat": {"moment_of_the_cell_muB": 2.0, "highest_filled_and_lowest_empty_level_on_the_mesh_from_the_vacuum_eV": [-4.49, -3.97]}, "heaped": {"moment_of_the_cell_muB": 0.0, "highest_filled_and_lowest_empty_level_on_the_mesh_from_the_vacuum_eV": [-4.02, -3.59]}, "clean slab": {"band_edges_from_the_vacuum_on_a_3x3_mesh_through_Gamma_eV": [-5.48, -3.44]}, "D3's_part_of_heaped_less_flat_which_can_jump_with_coordination_eV": 0.84}, "lone_adatom": {"binding_against_the_free_atom_eV": {"r²SCAN+rVV10": 0.8, "PBEsol": 1.51, "rev-vdW-DF2": 0.94, "HSE06+D3(BJ)": 0.78}, "in_r²SCAN+rVV10": {"each_atom's_nearest_in_the_slab_ang": ["Se 2.34, Se 2.35, Se 2.40, W 2.68"], "heights_over_the_clean_slab's_highest_atom_but_H_ang": [1.1], "largest_move_of_a_slab_atom_but_H_ang": 0.41, "bader_charge_e": 0.35, "atoms'_Hirshfeld_moments_muB": [2.1], "moment_of_the_cell_muB": 3.0, "highest_filled_and_lowest_empty_level_on_the_mesh_from_the_vacuum_eV": [-4.64, -3.86]}}, "free_atom's_unpaired_electrons": {"r²SCAN+rVV10": 5.0, "PBEsol": 5.0, "rev-vdW-DF2": 5.0, "HSE06+D3(BJ)": 5.0}, "bulk_metal_cohesive_energy_eV": {"r²SCAN+rVV10": 7.96, "PBEsol": 8.79, "rev-vdW-DF2": 8.08}, "clean_slab_in_r²SCAN+rVV10": {"band_edges_from_the_vacuum_on_a_3x3_mesh_through_Gamma_eV": [-5.35, -3.64]}, "other_runs": "Those of the lone adatom, the clean slab and the other references are in this pair's record of two atoms, and each smaller cluster's in its own.", "notes_on_the_results": {"doubts": ["With 1, 2 and 3 Re a reacted structure lies lower in r²SCAN+rVV10, so the intact ones that the energies use are only metastable.", "The program questioned the state or energy of the flat cluster in HSE06+D3(BJ) (dispersion_reference_change)."]}, "run_times": ["relaxations with a learned potential, and not DFT, 5 runs (54 atoms): 1 to 9 s each on one shared H100.", "search for a cluster's structures on the learned potential PET-MAD-S v1.6.0 (54 atoms): 328 s on 8 vCPUs (Intel Xeon).", "search for a cluster's structures on the learned potential PET-OMat-S v1.0.0 (54 atoms): 222 s on 8 vCPUs (Intel Xeon).", "r²SCAN+rVV10 points of a first look at a cluster, in the DFT code, 12 runs (54 atoms): 283 to 1,797 s each on 8 vCPUs (AMD EPYC, AMD EPYC 9755, Intel Xeon).", "r²SCAN+rVV10 points of a first look at a cluster (first steps chosen on PET-MAD-S v1.6.0, corrected to them), in the DFT code, 6 runs (54 atoms): 404 to 809 s each on 8 vCPUs (AMD EPYC, AMD EPYC 9755, Intel Xeon).", "r²SCAN+rVV10 points of a first look at a cluster (first steps chosen on PET-OMat-S v1.0.0, corrected to them), in the DFT code, 5 runs (54 atoms): 272 to 751 s each on 8 vCPUs (AMD EPYC, AMD EPYC 9755).", "r²SCAN+rVV10 points that relax a cluster (first steps chosen on PET-OMat-S v1.0.0, corrected to them), in the DFT code (54 atoms): 533 s on 8 vCPUs (Intel Xeon).", "r²SCAN+rVV10 points that relax a cluster, in the DFT code, 2 runs (54 atoms): 99 to 151 s each on 8 vCPUs (Intel Xeon).", "r²SCAN+rVV10 points that relax a cluster (first steps chosen on PET-MAD-S v1.6.0, corrected to them), in the DFT code (54 atoms): 748 s on 8 vCPUs (Intel Xeon).", "r²SCAN+rVV10 points that relax a cluster, with the search for lower states (first steps chosen on PET-OMat-S v1.0.0, corrected to them), in the DFT code (54 atoms): 1,902 s on 16 vCPUs (Intel Xeon).", "r²SCAN+rVV10 points that relax a cluster, with the search for lower states, in the DFT code (54 atoms): 1,847 s on 16 vCPUs (AMD EPYC).", "r²SCAN+rVV10 points that relax a cluster, with the search for lower states (first steps chosen on PET-MAD-S v1.6.0, corrected to them), in the DFT code (54 atoms): 1,649 s on 16 vCPUs (Intel Xeon).", "PBEsol points that relax a cluster, with the search for lower states (first steps chosen on PET-OMat-S v1.0.0, corrected to them), in the DFT code (54 atoms): 715 s on 16 vCPUs (Intel Xeon).", "rev-vdW-DF2 points that relax a cluster, with the search for lower states (first steps chosen on PET-OMat-S v1.0.0, corrected to them), in the DFT code (54 atoms): 1,596 s on 16 vCPUs (Intel Xeon).", "HSE06+D3(BJ) single point of a cluster on its slab, with the search for lower states, in the DFT code, 2 runs (54 atoms): 2,544 to 2,990 s each on 32 vCPUs (AMD EPYC, Intel Xeon).", "r²SCAN+rVV10 single points of a cluster lifted off its slab, with the search for lower states, in the DFT code, 2 runs (6 atoms): 201 to 2,694 s each on 8 vCPUs (AMD EPYC, Intel Xeon).", "PBEsol points that relax a cluster, with the search for lower states, in the DFT code (54 atoms): 516 s on 16 vCPUs (Intel Xeon).", "rev-vdW-DF2 points that relax a cluster, with the search for lower states, in the DFT code (54 atoms): 613 s on 16 vCPUs (Intel Xeon)."]}